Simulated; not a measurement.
{"material": "P-4m2 Ga₂AsP(100) [zincblende (110)] on Fm-3m BaF₂(111)", "family": "junctions of semiconductors and insulators", "design": {"substrate": "BaF2", "film": "Ga2AsP", "fit": 1}, "method": "One abrupt interface between two stoichiometric slabs in vacuum, at 0 K, with the film strained to the substrate. Indices are on the axes of each space group's standard setting. Each crystal was relaxed beforehand in r²SCAN+rVV10 in VASP. The learned potential PET-MAD ranked its faces and endings, and with D3 chose the arrangement, and but for magnetic metals and some other magnets set the film's thinning and inner displacements and each slab's far face, which DFT holds as they are. r²SCAN+rVV10 in our DFT code (PAW, 480 eV, dipole correction) relaxed up to 6 Å on each side of the interface, and the same atoms of each slab alone, for up to three pairs of endings. The values are those of the pair with the highest work of separation less the cost of its two cuts, which is the potential's less what the bare slabs gain in DFT. Band edges are those of the unstrained bulk crystals in HSE06, plus any spin–orbit shift from r²SCAN in VASP, lined up by the atoms' potentials in each slab's middle, and followed to the interface along any field there.", "check_against_measurements": {"summary": "The valence offsets were compared with published measurements on 103 pairs, whatever face was measured, and the conduction offsets on 40, many of them derived from measured gaps. They were 0.91 and 0.93 eV off (root mean square). Half of the valence offsets were within 0.38 eV, but 19 missed by over 1 eV, and the worst by 3.9 eV. Sorted afterwards, those with a face that is said to be made neutral by a partly filled plane, or with a warning of a field, did no better than predicting no change, and those with a gap of over 6 eV were about 1.2 eV off. The work and the dipole are unchecked. About a fifth of the library was added after this comparison: most of its magnets, ordered alloys and semimetals, every crystal of over 24 atoms, and those with Pr, Nd or a noble gas.", "properties": {"valence offset": {"bar": "missed, with a mean error in a change of 0.92 eV, against a bar of 0.35 and 1.76 for predicting no change", "least_change_taken_as_resolved": "0.95 eV"}, "conduction offset": {"bar": "missed, with a mean error in a change of 0.70 eV, against a bar of 0.35 and 1.42 for predicting no change", "least_change_taken_as_resolved": "0.95 eV"}}}, "known_limit": "Our DFT code often warns that a k-mesh, which is shifted off Γ, lacks the crystal's symmetry. For 107 bulk crystals with that warning, the HSE06 gaps were within 0.1 eV of VASP's. Its effect on the slabs is untested.", "warnings": ["Under this face, Ga₂AsP's ordered cell has planes with unlike shares of As and P, where a random alloy's are alike. So its bare levels and the values belong to this ordering and ending, and needn't be the alloy's.", "Ga₂AsP is a small ordered cell, which stands for a crystal whose mixed atoms are usually disordered. Its gap and band edges may differ from a random one's by a few tenths of an eV.", "Nothing tests how far the two crystals would react in time, or whether this interface could be grown. Other faces, endings or oxygen contents can give very different values."], "caution": "Some of these results are doubtful; see the notes after them.", "substrate": {"formula": "BaF2", "space_group": "Fm-3m", "lattice_lengths_A": [6.155, 6.155, 6.155], "face": "(111)", "cells_in_the_ending": 1, "outer_planes_before_relaxing": "F, Ba at 0.9 Å, F at 1.8 Å", "on_the_relaxed_bare_face": "each element's outermost atom lies at a depth of 0.0 Å for F and 0.8 Å for Ba", "hse06_gap_eV": 8.84, "r2scan_rvv10_gap_without_spin_orbit_coupling_eV": 7.31, "spin_orbit_coupling_included": true, "bare_ionisation_energy_eV": 8.92, "bare_electron_affinity_eV": 0.09}, "film": {"formula": "Ga2AsP", "space_group": "P-4m2", "lattice_lengths_A": [3.912, 3.912, 5.561], "face": "(100)", "cells_in_the_ending": 1, "outer_planes_before_relaxing": "GaP, GaAs at 2.0 Å", "on_the_relaxed_bare_face": "each element's outermost atom lies at a depth of 0.0 Å for P, 0.6 Å for Ga and 2.2 Å for As", "note": "The lattice lengths are the unstrained crystal's, and the bare levels the strained film's.", "hse06_gap_eV": 1.76, "r2scan_rvv10_gap_without_spin_orbit_coupling_eV": 1.45, "spin_orbit_coupling_included": true, "bare_ionisation_energy_eV": 5.32, "bare_electron_affinity_eV": 3.56}, "fit": "4 cells of Ga₂AsP(100) on 5 of BaF₂(111), with [010] along [1-21], in 82.0 Å² and 186 atoms; the film is strained by −2.2% and −3.6% in the plane and +1.6% along its normal", "values": {"valence_offset_eV": 5.46, "conduction_offset_eV": -1.61, "work_of_separation_J_per_m2": 0.59, "shortest_distance_across_A": 1.92, "interface_dipole_eV": 1.86, "alignment": "straddling (type I), with the lower conduction edge in Ga₂AsP and the higher valence edge in Ga₂AsP"}, "standard_errors": {}, "definitions": {"valence_offset_eV": "The film's valence edge less the substrate's.", "conduction_offset_eV": "The film's conduction edge less the substrate's.", "work_of_separation_J_per_m2": "The energy to part the interface into two relaxed slabs, with the film still strained.", "shortest_distance_across_A": "The shortest distance between an atom of the substrate and one of the film.", "interface_dipole_eV": "How far joining raises the film's levels against the substrate's, from where a common vacuum level puts them."}, "search": ["the learned potential PET-MAD, with D3's dispersion, relaxed 32 placings of 2 pairs of endings, and has a work of separation of 0.65 J/m² for this one", "BaF₂ ends, before relaxing and in one cell of its face, in F, Ba at 0.9 Å, F at 1.8 Å", "Ga₂AsP ends, before relaxing and in one cell of its face, in GaP, GaAs at 2.0 Å", "Ga₂AsP's indices are on its ordered cell's axes, and its (100) is the (110) face of its parent zincblende"], "other_endings": ["in the same DFT with Ga₂AsP ending in GaAs, GaP at 2.0 Å, which ranks 0.11 J/m² behind: valence offset +5.45 eV, conduction offset −1.62 eV, dipole +1.84 eV and work of separation 0.48 J/m², with a bare ionisation energy of 5.31 eV for Ga₂AsP and Ga–F nearest across (its joined cell's furthest atom, of F, moved 2.95 Å; less sure, for a rearranged joined cell)"], "bonding": "shortest distance across 1.92 Å (Ga–F, the film's atom first); contacts within 1.17 times their covalent radii and 0.7 Å of both atoms' shortest: Ga–F 3.7 per nm² at 1.92–2.03 Å, P–Ba 6.1 per nm² at 3.14–3.61 Å, Ga–Ba 1.2 per nm² at 3.91 Å", "structure": {"cell_A": [[0.0, 7.539, 0.0], [-10.881, -3.769, 0.0], [0.0, 0.0, 57.6]], "symbols": "F Ba F F Ba F F Ba F F Ba F F Ba F F Ba F F Ba F F Ba F F Ba F F Ba F F Ba F F Ba F F Ba F F Ba F F Ba F F Ba F F Ba F F Ba F F Ba F F Ba F F Ba F F Ba F F Ba F F Ba F F Ba F F Ba F F Ba F F Ba F F Ba F F Ba F Ga As Ga P Ga As Ga P Ga As Ga P Ga As Ga P Ga As Ga P Ga As Ga P Ga As Ga P Ga As Ga P Ga As Ga P Ga As Ga P Ga As Ga P Ga As Ga P Ga As Ga P Ga As Ga P Ga As Ga P Ga As Ga P Ga As Ga P Ga As Ga P Ga As Ga P Ga As Ga P Ga As Ga P Ga As Ga P Ga As Ga P Ga As Ga P", "substrate_atoms": 90, "positions_from_the_learned_potential_A": [[-8.7, -0.0, 6.89], [-6.53, 1.25, 7.72], [-8.71, 2.51, 8.63], [-6.53, 1.26, 10.36], [-8.71, 2.51, 11.27], [-8.7, -0.0, 12.17], [-8.7, 2.51, 13.95], [-8.7, -0.0, 14.84], [-6.53, 1.26, 15.73], [-8.7, -0.0, 17.5], [-6.53, 1.26, 18.39], [-8.7, 2.51, 19.28], [-6.53, 1.26, 21.06], [-8.7, 2.52, 21.89], [-8.69, 0.06, 22.83], [-8.81, 2.64, 24.68], [-8.56, 0.19, 25.42], [-6.41, 1.36, 26.31], [-4.35, -0.0, 6.89], [-2.18, 1.25, 7.72], [-4.35, 2.51, 8.63], [-2.18, 1.26, 10.36], [-4.36, 2.51, 11.27], [-4.35, -0.0, 12.17], [-4.35, 2.51, 13.95], [-4.35, -0.0, 14.84], [-2.18, 1.26, 15.73], [-4.35, -0.0, 17.5], [-2.18, 1.26, 18.39], [-4.35, 2.51, 19.28], [-2.18, 1.26, 21.06], [-4.32, 2.53, 21.97], [-4.42, -0.01, 22.8], [-4.41, 2.8, 24.77], [-4.41, 0.06, 25.36], [-2.23, 1.18, 24.52], [-6.53, 3.77, 6.89], [-4.36, 5.02, 7.72], [-6.53, -1.26, 8.63], [-4.35, 5.03, 10.36], [-6.53, -1.26, 11.27], [-6.53, 3.77, 12.17], [-6.53, -1.26, 13.95], [-6.53, 3.77, 14.84], [-4.35, 5.03, 15.73], [-6.53, 3.77, 17.5], [-4.35, 5.03, 18.39], [-6.53, -1.26, 19.28], [-4.35, 5.03, 21.06], [-6.55, -1.27, 21.88], [-6.55, 3.75, 22.91], [-6.6, -1.25, 24.56], [-6.61, 3.78, 25.54], [-5.68, -1.87, 27.05], [-10.88, 3.77, 6.89], [-8.71, -2.52, 7.72], [-0.0, 2.51, 8.63], [-8.7, -2.51, 10.36], [-0.0, 2.51, 11.27], [0.0, 0.0, 12.17], [-10.88, -1.26, 13.95], [0.0, 0.0, 14.84], [-8.7, -2.51, 15.73], [0.0, 0.0, 17.5], [-8.7, -2.51, 18.39], [-10.88, -1.26, 19.28], [-8.7, -2.51, 21.06], [-0.01, 2.5, 21.94], [-10.87, 3.72, 22.84], [-10.52, -1.28, 24.65], [-0.23, -0.05, 25.42], [-0.57, 1.82, 27.23], [-2.18, 3.77, 6.89], [-0.0, 5.02, 7.72], [-2.18, 6.28, 8.63], [-10.88, 1.26, 10.36], [-2.18, 6.28, 11.27], [-2.18, 3.77, 12.17], [-2.18, 6.28, 13.95], [-2.18, 3.77, 14.84], [-10.88, 1.26, 15.73], [-2.18, 3.77, 17.5], [0.0, 5.03, 18.39], [-2.18, 6.28, 19.28], [0.0, 5.03, 21.06], [-2.19, 6.29, 21.95], [-2.12, 3.79, 22.86], [-2.32, 5.97, 24.8], [-1.97, 3.52, 25.5], [-0.1, 5.17, 26.82], [-7.38, 3.54, 49.94], [-0.73, 5.42, 50.71], [-10.44, 1.65, 48.54], [-9.07, 3.54, 48.36], [-7.78, 3.54, 46.39], [-0.88, 5.42, 46.46], [-10.43, 1.65, 44.44], [-9.08, 3.54, 44.44], [-7.8, 3.56, 42.45], [-0.92, 5.44, 42.45], [-10.43, 1.65, 40.46], [-9.08, 3.54, 40.46], [-7.8, 3.56, 38.47], [-0.92, 5.44, 38.47], [-10.43, 1.65, 36.49], [-9.08, 3.54, 36.49], [-7.8, 3.56, 34.5], [-0.92, 5.44, 34.5], [-10.45, 1.68, 32.48], [-9.06, 3.55, 32.48], [-7.85, 3.58, 30.41], [-0.9, 5.43, 30.46], [-10.18, 1.62, 28.61], [-8.96, 3.57, 28.33], [-1.94, 3.54, 49.94], [-6.17, 1.65, 50.71], [-5.0, 1.65, 48.54], [-3.63, 3.54, 48.36], [-2.34, 3.54, 46.39], [-6.32, 1.65, 46.46], [-4.99, 1.65, 44.44], [-3.64, 3.54, 44.44], [-2.36, 3.56, 42.45], [-6.36, 1.67, 42.45], [-4.99, 1.65, 40.46], [-3.64, 3.54, 40.46], [-2.36, 3.56, 38.47], [-6.36, 1.67, 38.47], [-4.99, 1.65, 36.49], [-3.64, 3.54, 36.49], [-2.36, 3.56, 34.5], [-6.36, 1.67, 34.5], [-4.98, 1.68, 32.52], [-3.62, 3.55, 32.51], [-2.37, 3.56, 30.48], [-6.41, 1.68, 30.56], [-4.68, 1.66, 28.93], [-3.56, 3.57, 28.44], [-7.38, -0.23, 49.94], [-0.73, 1.65, 50.71], [-10.44, -2.12, 48.54], [-9.07, -0.23, 48.36], [-7.78, -0.23, 46.39], [-0.88, 1.65, 46.46], [-10.43, -2.12, 44.44], [-9.08, -0.23, 44.44], [-7.8, -0.21, 42.45], [-0.92, 1.67, 42.45], [-10.43, -2.12, 40.46], [-9.08, -0.23, 40.46], [-7.8, -0.21, 38.47], [-0.92, 1.67, 38.47], [-10.43, -2.12, 36.49], [-9.08, -0.23, 36.49], [-7.8, -0.21, 34.5], [-0.92, 1.67, 34.5], [-10.41, -2.1, 32.53], [-9.08, -0.2, 32.55], [-7.81, -0.24, 30.58], [-0.91, 1.68, 30.59], [-10.29, -2.09, 28.73], [-8.89, -0.28, 28.56], [-1.94, -0.23, 49.94], [-6.17, -2.12, 50.71], [-5.0, 5.42, 48.54], [-3.63, -0.23, 48.36], [-2.34, -0.23, 46.39], [-6.32, -2.12, 46.46], [-4.99, 5.42, 44.44], [-3.64, -0.23, 44.44], [-2.36, -0.21, 42.45], [-6.36, -2.1, 42.45], [-4.99, 5.42, 40.46], [-3.64, -0.23, 40.46], [-2.36, -0.21, 38.47], [-6.36, -2.1, 38.47], [-4.99, 5.42, 36.49], [-3.64, -0.23, 36.49], [-2.36, -0.21, 34.5], [-6.36, -2.1, 34.5], [-4.99, 5.42, 32.51], [-3.64, -0.22, 32.53], [-2.33, -0.21, 30.56], [-6.35, -2.11, 30.54], [-4.78, 5.52, 28.72], [-3.41, -0.18, 28.48]], "relaxed_positions_A": [[-8.7, -0.0, 6.89], [-6.53, 1.25, 7.72], [-8.71, 2.51, 8.63], [-6.53, 1.26, 10.36], [-8.71, 2.51, 11.27], [-8.7, 0.0, 12.17], [-8.7, 2.51, 13.95], [-8.7, 0.0, 14.84], [-6.53, 1.26, 15.73], [-8.7, 0.0, 17.5], [-6.53, 1.26, 18.39], [-8.7, 2.51, 19.28], [-6.53, 1.26, 21.06], [-8.7, 2.52, 21.91], [-8.69, 0.06, 22.81], [-8.82, 2.65, 24.65], [-8.58, 0.2, 25.43], [-6.43, 1.35, 26.21], [-4.35, -0.0, 6.89], [-2.18, 1.25, 7.72], [-4.35, 2.51, 8.63], [-2.18, 1.26, 10.36], [-4.36, 2.51, 11.27], [-4.35, 0.0, 12.17], [-4.35, 2.51, 13.95], [-4.35, 0.0, 14.84], [-2.18, 1.26, 15.73], [-4.35, 0.0, 17.5], [-2.18, 1.26, 18.39], [-4.35, 2.51, 19.28], [-2.18, 1.26, 21.06], [-4.3, 2.53, 22.01], [-4.43, -0.01, 22.78], [-4.41, 2.79, 24.74], [-4.41, 0.06, 25.35], [-2.23, 1.18, 24.42], [-6.53, 3.77, 6.89], [-4.36, 5.02, 7.72], [-6.53, -1.26, 8.63], [-4.35, 5.03, 10.36], [-6.53, -1.26, 11.27], [-6.53, 3.77, 12.17], [-6.53, -1.26, 13.95], [-6.53, 3.77, 14.84], [-4.35, 5.03, 15.73], [-6.53, 3.77, 17.5], [-4.35, 5.03, 18.39], [-6.53, -1.26, 19.28], [-4.35, 5.03, 21.06], [-6.56, -1.27, 21.9], [-6.55, 3.75, 22.9], [-6.62, -1.25, 24.53], [-6.61, 3.8, 25.55], [-5.65, -1.84, 27.01], [-10.88, 3.77, 6.89], [-8.71, -2.52, 7.72], [-0.0, 2.51, 8.63], [-8.7, -2.51, 10.36], [-0.0, 2.51, 11.27], [0.0, 0.0, 12.17], [-10.88, -1.26, 13.95], [0.0, 0.0, 14.84], [-8.7, -2.51, 15.73], [0.0, 0.0, 17.5], [-8.7, -2.51, 18.39], [-10.88, -1.26, 19.28], [-8.7, -2.51, 21.06], [-0.01, 2.49, 21.96], [-10.87, 3.71, 22.83], [-10.52, -1.3, 24.62], [-0.24, -0.06, 25.43], [-0.58, 1.85, 27.18], [-2.18, 3.77, 6.89], [-0.0, 5.02, 7.72], [-2.18, 6.28, 8.63], [-10.88, 1.26, 10.36], [-2.18, 6.28, 11.27], [-2.18, 3.77, 12.17], [-2.18, 6.28, 13.95], [-2.18, 3.77, 14.84], [-10.88, 1.26, 15.73], [-2.18, 3.77, 17.5], [0.0, 5.03, 18.39], [-2.18, 6.28, 19.28], [0.0, 5.03, 21.06], [-2.19, 6.31, 21.98], [-2.11, 3.8, 22.84], [-2.33, 5.97, 24.76], [-1.96, 3.51, 25.5], [-0.07, 5.13, 26.74], [-7.36, 3.54, 49.93], [-0.71, 5.42, 50.7], [-10.42, 1.65, 48.52], [-9.06, 3.54, 48.35], [-7.76, 3.54, 46.38], [-0.86, 5.42, 46.45], [-10.42, 1.65, 44.43], [-9.06, 3.54, 44.42], [-7.79, 3.56, 42.44], [-0.9, 5.44, 42.44], [-10.42, 1.65, 40.45], [-9.06, 3.54, 40.45], [-7.79, 3.56, 38.46], [-0.9, 5.44, 38.46], [-10.42, 1.65, 36.48], [-9.06, 3.54, 36.47], [-7.79, 3.56, 34.49], [-0.9, 5.44, 34.49], [-10.43, 1.68, 32.47], [-9.05, 3.55, 32.46], [-7.85, 3.58, 30.39], [-0.88, 5.43, 30.43], [-10.17, 1.6, 28.59], [-8.95, 3.57, 28.29], [-1.92, 3.54, 49.93], [-6.15, 1.66, 50.7], [-4.98, 1.65, 48.52], [-3.62, 3.54, 48.35], [-2.32, 3.54, 46.38], [-6.31, 1.66, 46.45], [-4.98, 1.65, 44.43], [-3.62, 3.54, 44.42], [-2.35, 3.56, 42.44], [-6.34, 1.67, 42.44], [-4.98, 1.65, 40.45], [-3.62, 3.54, 40.45], [-2.35, 3.56, 38.46], [-6.34, 1.67, 38.46], [-4.98, 1.65, 36.48], [-3.62, 3.54, 36.47], [-2.35, 3.56, 34.49], [-6.34, 1.67, 34.49], [-4.97, 1.68, 32.51], [-3.6, 3.56, 32.49], [-2.37, 3.56, 30.46], [-6.39, 1.68, 30.54], [-4.67, 1.66, 28.91], [-3.54, 3.58, 28.39], [-7.36, -0.23, 49.93], [-0.71, 1.66, 50.7], [-10.42, -2.12, 48.52], [-9.06, -0.23, 48.35], [-7.76, -0.23, 46.38], [-0.86, 1.66, 46.45], [-10.42, -2.12, 44.43], [-9.06, -0.23, 44.42], [-7.79, -0.21, 42.44], [-0.9, 1.67, 42.44], [-10.42, -2.12, 40.45], [-9.06, -0.23, 40.45], [-7.79, -0.21, 38.46], [-0.9, 1.67, 38.46], [-10.42, -2.12, 36.48], [-9.06, -0.23, 36.47], [-7.79, -0.21, 34.49], [-0.9, 1.67, 34.49], [-10.4, -2.1, 32.52], [-9.07, -0.21, 32.53], [-7.8, -0.24, 30.56], [-0.9, 1.68, 30.56], [-10.29, -2.09, 28.7], [-8.87, -0.29, 28.53], [-1.92, -0.23, 49.93], [-6.15, -2.11, 50.7], [-4.98, 5.42, 48.52], [-3.62, -0.23, 48.35], [-2.32, -0.23, 46.38], [-6.31, -2.11, 46.45], [-4.98, 5.42, 44.43], [-3.62, -0.23, 44.42], [-2.35, -0.21, 42.44], [-6.34, -2.1, 42.44], [-4.98, 5.42, 40.45], [-3.62, -0.23, 40.45], [-2.35, -0.21, 38.46], [-6.34, -2.1, 38.46], [-4.98, 5.42, 36.48], [-3.62, -0.23, 36.47], [-2.35, -0.21, 34.49], [-6.34, -2.1, 34.49], [-4.98, 5.42, 32.5], [-3.63, -0.23, 32.5], [-2.32, -0.21, 30.54], [-6.33, -2.11, 30.51], [-4.76, 5.53, 28.7], [-3.37, -0.18, 28.43]], "largest_force_eV_per_A": 0.061}, "notes_on_the_results": {"warnings": ["The joined cell has rearranged, moving an atom of F in BaF₂ by 2.9 Å, and another search could end elsewhere."]}, "run_times": ["structure search with the learned potential PET-MAD and D3 (186 atoms): 423 s on 16 vCPUs (AMD EPYC).", "r²SCAN+rVV10 potentials and edges of a bulk crystal in our DFT code, 2 runs (3 to 4 atoms): 7 to 10 s each on 16 vCPUs (AMD EPYC, Intel Xeon).", "HSE06 band edges of a bulk crystal in our DFT code, 2 runs (3 to 4 atoms): 6 s each on 16 vCPUs (AMD EPYC).", "r²SCAN+rVV10 relaxation of a slab in our DFT code, 5 runs (90 to 186 atoms): 27 to 891 s each on 16 vCPUs (AMD EPYC, Intel Xeon).", "r²SCAN+rVV10 single point of a slab in our DFT code, 5 runs (90 to 186 atoms): 42 to 278 s each on 16 vCPUs (AMD EPYC, Intel Xeon)."]}